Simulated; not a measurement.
{"reaction": "MoCp2Cl2 + HI → MoCp2ClI + HCl", "what": "Protolysis in the gas: the I of HI takes the place of Cl on Mo, and that leaves with its H.", "abbreviations": {"Cp": "cyclopentadienyl, C5H5"}, "about": "One reaction of two uncharged molecules in the gas. The first is a precursor for atomic layer or chemical vapour deposition, a fragment of one or the product of its earlier exchanges, and the other a co-reactant, etchant, by-product or radical that it may meet. Such reactions run where doses overlap, and are only analogues of those on a surface. The reaction was listed by rule, so the same pair may react faster in another way, and its molecules may never have been made. Each is taken as a monomer, though some, such as BH3 and many of Al's, dimerise. Formulas show which atoms are joined, and no multiple bonds.", "method": {"program": "PySCF 2.15.1, in Gaussian basis sets with density fitting. Elements beyond Kr have scalar-relativistic core potentials, and lighter ones no relativity.", "search": "The learned potential OrbMol-v2 searched each molecule's shapes, conformers and spins. It sought the path from random guesses with the bonds half made, and by drawing the free molecules together, and followed each saddle down on both sides. Isomers of one complex are taken to interconvert freely.", "structures": "The lowest few forms of each molecule and the lowest path's saddles were relaxed in ωB97X-D3(BJ), in def2-TZVP with def2-SVP on C and H. So were that path's intermediates, and the reactants' complex and the deepest one where the potential binds them by over 34 kJ/mol, in one whole spin. That functional also gave the harmonic vibrations (by finite differences), the dipoles, the Mayer bond orders and the Hirshfeld charges, whose free atoms are spherical, spin-restricted Hartree–Fock ones.", "energies": "Single points on those structures in def2-TZVPD, with no counterpoise correction. ωB97M-V is the main method, and each molecule has the spin that is lowest in it. Open shells are unrestricted, and so is a singlet saddle, pair's complex or molecule with a partly filled d shell, where ωB97X-D3(BJ) finds that lower. Those states were tested for stability only in that functional, from which the others start. The d⁰ molecules of Cr, Ru and Os were tested too, unless a doubt says otherwise, but are taken as open shells only where all four functionals prefer that by 8 kJ/mol or more, since exact exchange favours it. Other singlet molecules are restricted and untested. r²SCAN has no exact exchange, and usually puts barriers too low. Spin–orbit coupling is left out, but for the levels of free O, OH and halogen atoms, which are from separate first-order PBE0 runs in our DFT code.", "thermal_terms": "Ideal gases at 1 bar, of rigid rotors with unscaled harmonic vibrations, each in one conformer. The entropy of modes under about 100 cm⁻¹ is damped by Grimme's formula. All the methods share these terms.", "rates": "Transition-state theory from the free reactants over each saddle, with Eckart's tunnelling. That is in series with their meeting, as hard spheres 5 Å across, and with the products' parting, by detailed balance with such a meeting (or for a single product, with its falling apart at kT/h). They're forward rates, in the limit of high pressure, with any complex in a steady state. An error of 10 kJ/mol changes one eightfold at 300 °C. The shared entropies' error can be tenfold too, and isn't in the spread."}, "known_errors": ["Against measurements on small molecules, ωB97M-V missed three of our five marks. Its reaction enthalpies are off by 7 kJ/mol on average (8%) in 27 cases with no transition metal, which passed, and by 20 (24%) in 14 with one, which missed. Its 16 rates of abstraction are off threefold on average, which passed. Its 12 other rates are off twentyfold, and their changes between like cases by 106%, which missed. The worst are its only two of transition metals: Ti(NMe2)4 with NH3 is ten million times too slow, for no known reason, and Fe(CO)4 with H2, which changes spin, 20,000 times too fast. Its 20 activation energies are off by 7 kJ/mol (42%), which missed. In that order CCSD(T), which lacks that Ti case, is off by 6%, 16%, elevenfold, eightfold and 21%. Four more cases have no calculated rate. Nearly all the rates are of silanes and germanes, and none is of Mo, W, Ru, Rh or Ir, nor of an exchange between centres, a silylation, an addition to an oxo or a transfer of O.", "In 47 random cases with a rate, most of them small, a separate search from other random starts gave one over ten times higher in 1 (2%), by 300,000 times, and over ten times lower in 2.", "DFT refines only the potential's lowest saddle for a stage, unless that fails. "], "molecules": {"MoCp2Cl2": {"spin": "singlet", "reacting_bonds": ["Mo–Cl 2.44 Å, order 0.91"], "charges_e": ["Mo +0.50"], "dipole_D": 7.45, "symmetry_number": 1}, "HI": {"spin": "singlet", "reacting_bonds": ["H–I 1.61 Å, order 0.99"], "dipole_D": 0.51, "symmetry_number": 1}, "MoCp2ClI": {"spin": "singlet", "reacting_bonds": ["Mo–I 2.76 Å, order 0.98"], "charges_e": ["Mo +0.46"], "dipole_D": 7.77, "symmetry_number": 1}, "HCl": {"spin": "singlet", "reacting_bonds": ["H–Cl 1.28 Å, order 0.99"], "dipole_D": 1.26, "symmetry_number": 1}}, "reaction_enthalpy_at_298_K_kJ_mol": {"ωB97M-V": -22.3, "PW6B95-D3(BJ)": -26.0, "PBE0-D3(BJ)": -26.6, "r²SCAN-D4": -15.0, "range": "11.6 kJ/mol, 52% of their mean size", "signs": "agree"}, "of_which_zero_point_kJ_mol": 2.5, "reaction_entropy_at_298_K_J_mol_K": -4.6, "ωB97M-V_reaction_free_energy_at_1_bar_kJ_mol": {"100 °C": -20.4, "200 °C": -19.8, "300 °C": -19.1, "400 °C": -18.4}, "paths": [{"whole_spin": "singlet", "tries": 256, "path": "The lowest found. A lower one may exist.", "stages": [{"saddle_between": "the reactants' complex and the products' complex, by descents in DFT", "imaginary_mode_cm-1": "35i", "enthalpy_over_the_free_reactants_at_298_K_kJ_mol": {"ωB97M-V": 69.3, "PW6B95-D3(BJ)": 68.0, "PBE0-D3(BJ)": 54.7, "r²SCAN-D4": 55.2, "range": "14.6 kJ/mol, 24% of their mean size", "signs": "agree"}, "of_which_zero_point_kJ_mol": 3.2, "entropy_at_298_K_J_mol_K": -141.8, "parting": ["Mo–Cl 4.54 Å, order 0.03", "H–I 2.35 Å, order 0.18"], "forming": ["Mo–I 4.30 Å, order 0.07", "H–Cl 1.33 Å, order 0.83"], "charge_on_the_first_reactants_atoms_e": 0.49, "spin_on_them": 0.01, "structure_Å": "Mo 0.00 0.00 0.00; C -1.53 -1.59 -0.62; H -1.53 -2.55 -0.10; C -2.22 -0.40 -0.24; H -2.92 -0.32 0.58; C -1.86 0.66 -1.15; H -2.23 1.68 -1.14; C -0.99 0.09 -2.11; H -0.49 0.63 -2.92; C -0.78 -1.28 -1.78; H -0.08 -1.97 -2.27; C 1.00 -0.49 2.04; H 1.64 -1.38 2.11; C 1.37 0.82 1.62; H 2.37 1.15 1.36; C 0.19 1.64 1.57; H 0.15 2.70 1.33; C -0.89 0.80 1.95; H -1.93 1.12 2.03; C -0.39 -0.51 2.22; H -0.96 -1.41 2.48; Cl 1.77 -3.76 -1.81; Cl 1.94 0.16 -1.21; I 0.23 -4.01 1.53; H 1.26 -3.91 -0.59"}], "lowest_complexes_found": [{"what": "the products' complex", "enthalpy_over_the_free_reactants_at_298_K_kJ_mol": {"ωB97M-V": -57.3, "PW6B95-D3(BJ)": -62.8, "PBE0-D3(BJ)": -66.3, "r²SCAN-D4": -52.4, "range": "13.9 kJ/mol, 23% of their mean size", "signs": "agree"}, "entropy_at_298_K_J_mol_K": -144.9, "parting": ["Mo–Cl 4.33 Å, order 0.03", "H–I 2.45 Å, order 0.13"], "forming": ["Mo–I 2.76 Å, order 0.90", "H–Cl 1.31 Å, order 0.87"], "charge_on_the_first_reactants_atoms_e": 0.13}, {"what": "the reactants' complex", "enthalpy_over_the_free_reactants_at_298_K_kJ_mol": {"ωB97M-V": -32.9, "PW6B95-D3(BJ)": -35.8, "PBE0-D3(BJ)": -40.9, "r²SCAN-D4": -37.2, "range": "8.0 kJ/mol, 22% of their mean size", "signs": "agree"}, "entropy_at_298_K_J_mol_K": -148.6, "parting": ["Mo–Cl 2.45 Å, order 0.82", "H–I 1.66 Å, order 0.84"], "forming": ["Mo–I 4.54 Å, order 0.02", "H–Cl 2.06 Å, order 0.14"], "charge_on_the_first_reactants_atoms_e": 0.09}]}], "rates": {"°C": [100, 200, 300, 400], "log10_rate_constant_cm3_per_molecule_and_s": {"ωB97M-V": [-23.7, -21.6, -20.2, -19.3], "PW6B95-D3(BJ)": [-23.5, -21.4, -20.1, -19.2], "PBE0-D3(BJ)": [-21.6, -20.0, -18.9, -18.1], "r²SCAN-D4": [-21.7, -20.0, -18.9, -18.2], "range": [2.1, 1.6, 1.3, 1.2]}, "ωB97M-V_log10_chance_per_collision": [-14.0, -12.0, -10.7, -9.8], "ωB97M-V_limited_at_300_°C_by": "a saddle", "ωB97M-V_tunnelling_factor_at_the_highest_saddle": [1.0, 1.0, 1.0, 1.0]}, "doubts": ["Some of these results are doubtful; see the notes after them."], "notes_on_the_results": {"doubts": ["The singlet saddle mixes spins (⟨S²⟩ is 0.24 in ωB97M-V, for 0), so one determinant describes it poorly, and nothing was projected out."]}, "run_times": ["search over shapes, conformers and spins, with the learned potential OrbMol-v2, 4 runs (2 to 23 atoms): 7 to 329 s each on 4 vCPUs (AMD EPYC, Intel Xeon).", "ωB97X-D3(BJ) relaxations and vibrations, and single points in four functionals, in PySCF, 2 runs (23 atoms): 3,498 to 4,649 s each on 16 vCPUs (Intel Xeon).", "ωB97X-D3(BJ) relaxations and vibrations, and single points in four functionals, in PySCF, 2 runs (2 atoms): 8 to 11 s each on 4 vCPUs (AMD EPYC).", "search for a reaction's path, with the learned potential OrbMol-v2, 2 runs (25 atoms): 1,537 to 1,635 s each on 16 vCPUs (AMD EPYC).", "ωB97X-D3(BJ) saddle search and vibrations, and single points in four functionals, in PySCF (25 atoms): 14,482 s on 16 vCPUs (AMD EPYC).", "ωB97X-D3(BJ) relaxation of a complex, its vibrations, and single points in four functionals, in PySCF, 2 runs (25 atoms): 3,864 to 4,634 s each on 16 vCPUs (AMD EPYC)."]}